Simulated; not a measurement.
{"title": "W dissolved in Ta₂AlC", "series": ["Guests in Ta₂AlC, between the sites", "Guests in Ta₂AlC, on the Al site", "Guests in Ta₂AlC, on the Ta site", "W in conducting carbides, between the sites", "W in conducting carbides, on a metal's site"], "method": "Plane-wave PAW DFT in our DFT code, in a neutral periodic cell of the ideal crystal, of fixed size, at 0 K, with no zero-point energy or spin–orbit coupling. The learned potential PET-OMat-S 1.0 proposed starting structures, and gives none of the values. r²SCAN relaxed them with quicker settings: a 2×2×2 k-mesh, a smearing of 0.2 eV, coarser grids, larger cores for a host's late metals, and plane waves that fade out around 390 eV. r²SCAN's energies are single points at those structures, on a 6×6×5 mesh (interpolated from a coarser one) with that cutoff at 390 eV and a search for lower electronic and magnetic states, and are extrapolated from a smearing of 0.1 eV to none. PBEsol, RPBE and optB86b-vdW gave single points on the coarse mesh, with spin only where r²SCAN has moments and with those structures stretched to each one's own lattice, and take r²SCAN's correction for the mesh. Tantalum has 13 valence electrons.", "definitions": "A solution energy is that of putting one guest atom in the crystal, and is positive where that costs energy. The guest comes from body-centred cubic W. A removed host atom joins its own pure element (body-centred cubic Ta; face-centred cubic Al; diamond), so energies for different sites aren't for one equilibrium. A relaxation volume is by how much the defect would swell the crystal at a fixed shape (which the bulk modulus also assumes), from the cell's pressure. The strain energy is roughly what that swelling would take off the solution energy, and hasn't been taken off.", "known_errors": "These solution energies haven't been checked against measurements. In tests, a final mesh 1.6 times as dense moved 9 solution energies by 0.03 eV on average (0.9% of their size, and 0.06 eV at most). Cells of twice the size moved 15 solution energies by 0.05 eV on average (1.4% of their size, and 0.19 eV at most). VASP in our DFT code's place moved 9 solution energies by 0.01 eV on average (0.3% of their size, and 0.03 eV at most).", "host": {"name": "Ta₂AlC", "structure": "layered MAX phase", "space_group": "P6_3/mmc (194)", "r²SCAN lattice constants, Å": [3.076, 3.076, 13.93], "r²SCAN bulk modulus, GPa": 205, "supercell": "128 sites, at least 12.3 Å from their images", "formation energy, eV per atom": {"r²SCAN": -0.62, "PBEsol": -0.58, "RPBE": -0.56, "optB86b-vdW": -0.57}}, "sites": {"on the Ta site": {"solution energy, eV": {"against pure Ta": {"r²SCAN": 1.2, "PBEsol": 1.03, "RPBE": 1.06, "optB86b-vdW": 1.04}}, "agreement": "r²SCAN, PBEsol, RPBE and optB86b-vdW put it from 1.03 to 1.20 eV, a spread of 14% of r²SCAN's value.", "in r²SCAN": {"guest's nearest atoms' distances, Å": {"C": [2.14, 2.16, 2.16]}, "guest's moment, μB": 0.0, "relaxation volume, Å³": -2.3, "those distances in the perfect crystal, Å": {"C": [2.18, 2.18, 2.18]}, "guest's distance from the site, Å": 0.02, "largest move of a host atom, Å": 0.05, "strain energy of the fixed cell, eV": 0.0, "atoms around the guest (x y z from it, Å)": "C 0.00 -1.76 -1.23; C 1.53 0.90 -1.23; C -1.53 0.90 -1.23; Al -1.50 -0.85 2.23; Al 1.50 -0.85 2.23; Al 0.00 1.74 2.23; Ta -1.54 -0.86 -2.49; Ta 1.54 -0.86 -2.49; Ta 1.53 -2.65 0.03; Ta -1.53 -2.65 0.03; Ta 3.06 0.00 0.03; Ta -3.06 0.00 0.03; Ta 1.53 2.66 0.02; Ta -1.53 2.66 0.02; Ta 0.00 1.80 -2.49"}}, "on the Al site": {"solution energy, eV": {"against pure Al": {"r²SCAN": 1.49, "PBEsol": 1.52, "RPBE": 1.37, "optB86b-vdW": 1.47}}, "agreement": "r²SCAN, PBEsol, RPBE and optB86b-vdW put it from 1.37 to 1.52 eV, a spread of 10% of r²SCAN's value.", "in r²SCAN": {"guest's nearest atoms' distances, Å": {"Ta": [2.86, 2.86, 2.86, 2.86, 2.87, 2.87], "Al": [3.0, 3.0, 3.01, 3.01, 3.01, 3.01]}, "guest's moment, μB": 0.0, "relaxation volume, Å³": 2.7, "those distances in the perfect crystal, Å": {"Ta": [2.85, 2.85, 2.85, 2.85, 2.85, 2.85], "Al": [3.08, 3.08, 3.08, 3.08, 3.08, 3.08]}, "guest's distance from the site, Å": 0.0, "largest move of a host atom, Å": 0.07, "strain energy of the fixed cell, eV": 0.0, "atoms around the guest (x y z from it, Å)": "Ta 1.53 0.88 -2.25; Ta -1.53 0.88 -2.25; Ta 1.53 0.88 2.26; Ta -1.53 0.88 2.26; Ta 0.00 -1.77 -2.26; Ta 0.00 -1.77 2.26; Al 3.00 0.02 0.00; Al -3.00 0.02 0.00; Al 1.49 -2.61 0.00; Al -1.49 -2.61 0.00; Al 1.51 2.60 0.00; Al -1.52 2.60 0.00"}}, "added, as an interstitial": {"solution energy, eV": {"r²SCAN": 3.18, "PBEsol": 3.22, "RPBE": 3.11, "optB86b-vdW": 3.1}, "agreement": "r²SCAN, PBEsol, RPBE and optB86b-vdW put it from 3.10 to 3.22 eV, a spread of 4% of r²SCAN's value.", "in r²SCAN": {"form": "The guest lies off the sites, 0.93 Å from the nearest. Empty or shared sites: Al (0.9 Å from the guest), Al (3.4 Å from the guest). An atom of Al (2.4 Å from the guest) lies off the sites, 2.37 Å from an atom of Al. An atom of Al (4.1 Å from the guest) lies off the sites, 2.44 Å from an atom of Al.", "guest's nearest atoms' distances, Å": {"Al": [2.39, 2.5, 2.62, 2.88], "Ta": [2.67, 2.67, 2.78, 2.78]}, "guest's moment, μB": 0.0, "relaxation volume, Å³": 15.5, "atoms around the guest (x y z from it, Å)": "Al -0.69 2.29 0.00; Al 0.87 -2.34 0.00; Al 2.53 0.67 0.00; Ta -0.69 -1.22 2.27; Ta -0.69 -1.22 -2.27; Ta 0.85 1.47 2.20; Ta 0.85 1.48 -2.20; Al -2.14 -1.93 0.00; Ta 2.33 -1.17 -2.19; Ta 2.33 -1.17 2.19; Ta -2.24 1.49 2.17; Ta -2.24 1.49 -2.17", "strain energy of the fixed cell, eV": 0.08}}}, "run_times": ["r²SCAN relaxation of the perfect supercell, in our DFT code (128 atoms): 80 s on 16 vCPUs (AMD EPYC).", "r²SCAN single points at the full cutoff, on the fine mesh with a search for lower electronic states, and on the coarse mesh, in our DFT code, 7 runs (128 to 129 atoms): 379 to 702 s each on 32 vCPUs (AMD EPYC, Intel Xeon).", "single points in PBEsol, RPBE, optB86b-vdW, in our DFT code, 4 runs (128 to 129 atoms): 139 to 568 s each on 8 vCPUs (AMD EPYC).", "relaxations of a reference crystal or molecule in each functional, in our DFT code, 10 runs (1 to 8 atoms): 4 to 43 s each on 8 vCPUs (AMD EPYC, Intel Xeon).", "a search for single sites' forms with the learned potential PET-OMat-S 1.0, which only proposes structures, 2 runs (128 atoms): 65 to 71 s each on 4 vCPUs (AMD EPYC).", "r²SCAN relaxations of one site, in our DFT code, 2 runs (128 atoms): 146 to 214 s each on 8 vCPUs (AMD EPYC).", "a search for forms and paths with the learned potential PET-OMat-S 1.0, which only proposes structures, 2 runs (129 atoms): 1,942 to 3,674 s each on 8 vCPUs (AMD EPYC).", "a stretch of the search for the lowest path, which is many r²SCAN relaxations and elastic bands, in our DFT code, 6 runs (129 atoms): 2 to 10,703 s each on 16 vCPUs (AMD EPYC, Intel Xeon).", "single points in HSE06, in our DFT code (129 atoms): 45 s on one H100."]}